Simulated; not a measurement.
{"property": "nucleation of a metal on a surface: a small cluster, flat against heaped", "metal": "Rh", "atoms": 2, "substrate": "bare RuAl(110)", "series": ["Rh clusters on bare RuAl(110), by the number of atoms", "Clusters of 2 atoms on bare RuAl(110), by the metal", "Clusters of 2 Rh atoms, by the substrate"], "slab": "The slab was cut from the bulk crystal, with 4 atomic layers. The lowest 2 are held at the bulk's places. Its cell has 64 atoms. In r²SCAN+rVV10 this slab is slightly lower with weak magnetic moments, which may be an artefact of the functional.", "method": "Plane-wave PAW DFT, with a dipole correction, a 3×3 k-mesh and 0.15 eV of Gaussian smearing, from which the energies are extrapolated to none. PBEsol (cutoff 420 eV) chose the structures. r²SCAN+rVV10 (450 eV) and RPBE (420 eV) relaxed those again wherever they give a value, with no wider search. All are on r²SCAN+rVV10's lattice. In the DFT code each final energy had a search for lower electronic states with collinear spins, which doesn't try every magnetic order. There is no spin–orbit, zero-point or thermal term, and no vibrations were calculated. The free atom is in each method's lowest state, which needn't be the real atom's.", "search": "The learned potentials PET-MAD-S v1.6.0 and PET-OMat-S v1.0.0 (with D3) and a third one relaxed 350 random, grown and altered starts, and any that split or came within 4.3 Å of its periodic image was dropped. PBEsol at 420 eV on a 2×2 k-mesh shifted off Γ began to relax 12 of their low structures, and went on with 6, of which 3 had the full settings. A potential also chose some of the relaxations' steps, but every structure here ends on DFT's own forces (at most 0.06 eV/Å, or 0.08 in the other relaxed methods). In r²SCAN+rVV10 the lone adatom is a lower one, at another site or spin than the one that is printed, from a separate search for its diffusion in the same cell. The clusters had no such search, so that is left out of the agreement on the binding's sign.", "definitions": "A cluster is heaped if an atom sits on top of others, or stands over 1.2 Å above one and clearly further from the slab, so an upright one counts. Any other is called flat, and can be tilted, puckered or even three-dimensional. Either may be a saddle. One under which a bond of the slab has parted counts apart, as reacted. Reactions, alloying and defects weren't searched for. But for their difference, the energies are of the lower of flat and heaped, and a positive binding is a gain.", "known_errors": "This method missed our own marks against measurements. In r²SCAN+rVV10, dimers' binding on metals had a median error of 47% (0.09 eV; always guessing the measured median gives 34%), too strong in 6 of 14, with the right sign in 10 of 11 changes over 0.1 eV. Lone atoms' binding, nearly all on metals, had a median error of 26% (0.53 eV; always guessing the measured median gives 15%), too strong in 21 of 26, with the right sign in 48 of 62 changes over 0.1 eV. Whether the flat cluster of six is the lower gave the observed wetting in 50 of 59 pairs, and wrongly said 'wets' in 9 and 'does not wet' in 0, while guessing that metals alone are wetted gets 50. No nitride, silica or passivated face was among these. A search of twice the effort from another seed, on 25 random pairs of this sort, ended over 0.1 eV lower for 8 of 129 structures and as much higher for 1 (by at most 1.2 eV, or 11% of that one's binding against free atoms). It found 6 forms that the first hadn't, and missed 3. With a denser mesh (and a metal one layer thicker) or a wider sheet, the binding per atom of 12 clusters of four against free atoms moved by at most 0.09 eV (2%). Heaped less flat moved by at most 0.11 eV (10% of its mean size), but for one case whose new search missed the lowest heap, by 2.0 eV.", "doubts": ["Some of these results are doubtful; see the notes after them."], "energies_eV": {"heaped less flat, for the whole cluster (positive if flat is lower)": {"PBEsol": 3.31, "r²SCAN+rVV10": 3.17, "RPBE": 2.7}, "binding per atom, against lone adatoms": {"PBEsol": 0.17, "r²SCAN+rVV10": 0.09, "RPBE": 0.14}, "binding of the last atom, against a lone adatom": {"PBEsol": 0.34, "r²SCAN+rVV10": 0.17, "RPBE": 0.28}, "energy per atom over the bulk metal": {"PBEsol": 0.79, "r²SCAN+rVV10": 0.75, "RPBE": 0.51}, "binding per atom, against free atoms": {"PBEsol": 5.89, "r²SCAN+rVV10": 5.04, "RPBE": 4.47}}, "agreement_on_the_sign": {"heaped less flat, for the whole cluster (positive if flat is lower)": "all 3 methods agree", "binding per atom, against lone adatoms": "all 2 methods agree"}, "structures_in_PBEsol": {"surface_cell_ang": [[11.91, 0.0], [-5.95, 8.42]], "flat": {"shape": "a line", "raised_atoms": 0, "distances_between_neighbours_ang": [2.59], "each_atom's_nearest_in_the_slab_ang": ["Al 2.39, Al 2.40, Ru 2.61, Ru 2.62", "Ru 2.39, Ru 2.51, Al 2.57, Al 2.58"], "heights_over_the_clean_slab's_highest_atom_but_H_ang": [1.71, 1.67], "largest_move_of_a_slab_atom_but_H_ang": 0.32, "bader_charge_e": -1.51, "atoms'_Hirshfeld_moments_muB": [0.0, 0.0], "moment_of_the_cell_muB": 0.0, "work_function_eV": 4.55, "binding_within_the_cluster_lifted_off_and_frozen_eV": 2.92, "binding_of_that_frozen_cluster_to_the_slab_eV": 8.85, "distance_to_its_periodic_image_ang": 7.7, "atoms_from_its_middle_ang": ["Rh -0.81 1.01 0.02", "Rh 0.81 -1.01 -0.02"], "nearest_slab_atoms_ang": ["Al 0.88 0.97 -1.66", "Ru 2.49 -1.13 -1.72", "Al -2.50 1.13 -1.68", "Ru -1.06 -0.96 -1.69", "Al 0.60 -3.03 -1.60", "Ru -0.68 3.01 -1.64"]}, "heaped": {"shape": "a line", "raised_atoms": 1, "distances_between_neighbours_ang": [2.25], "each_atom's_nearest_in_the_slab_ang": ["Ru 4.33", "Ru 2.39, Ru 2.39, Al 2.67, Al 2.67"], "heights_over_the_clean_slab's_highest_atom_but_H_ang": [3.98, 1.73], "largest_move_of_a_slab_atom_but_H_ang": 0.11, "bader_charge_e": -0.63, "atoms'_Hirshfeld_moments_muB": [1.4, 0.4], "moment_of_the_cell_muB": 2.0, "work_function_eV": 4.44, "binding_within_the_cluster_lifted_off_and_frozen_eV": 3.84, "binding_of_that_frozen_cluster_to_the_slab_eV": 4.63, "distance_to_its_periodic_image_ang": 10.3, "atoms_from_its_middle_ang": ["Rh 0.00 -0.02 1.12", "Rh 0.00 0.02 -1.12"], "nearest_slab_atoms_ang": ["Ru 1.59 0.02 -2.91", "Ru -1.59 0.02 -2.91", "Al 0.00 -2.10 -2.74", "Al 0.00 2.14 -2.74"]}}, "lone_adatom": {"binding_against_the_free_atom_eV": {"PBEsol": 5.72, "r²SCAN+rVV10": 4.95, "RPBE": 4.33}, "in_PBEsol": {"each_atom's_nearest_in_the_slab_ang": ["Ru 2.39, Ru 2.39, Al 2.62, Al 2.62"], "heights_over_the_clean_slab's_highest_atom_but_H_ang": [1.69], "largest_move_of_a_slab_atom_but_H_ang": 0.16, "bader_charge_e": -0.72, "atoms'_Hirshfeld_moments_muB": [0.0], "moment_of_the_cell_muB": 0.0, "work_function_eV": 4.55}}, "free_atom's_unpaired_electrons": {"PBEsol": 3.0, "r²SCAN+rVV10": 3.0, "RPBE": 3.0}, "bulk_metal_cohesive_energy_eV": {"PBEsol": 6.68, "r²SCAN+rVV10": 5.79, "RPBE": 4.99}, "clean_slab_in_PBEsol": {"work_function_eV": 4.78}, "notes_on_the_results": {"doubts": ["The program questioned the state or energy of the heaped cluster in r²SCAN+rVV10 (lower_energy_magnetic_state, unconfirmed_state) and the clean slab in r²SCAN+rVV10 (lower_energy_magnetic_state).", "The clean slab is magnetic in r²SCAN+rVV10, which may be an artefact, and the energies there include whatever of that magnetism the metal quenches."]}, "run_times": ["relaxations with a learned potential, and not DFT, 5 runs (65 to 66 atoms): 1 to 13 s each on one shared H100.", "search for a cluster's structures on the learned potential PET-MAD-S v1.6.0, 2 runs (65 to 66 atoms): 102 to 189 s each on 8 vCPUs (Intel Xeon).", "search for a cluster's structures on the learned potential PET-OMat-S v1.0.0, 2 runs (65 to 66 atoms): 78 to 223 s each on 8 vCPUs (AMD EPYC, Intel Xeon).", "PBEsol points of a first look at a cluster, in the DFT code, 8 runs (65 to 66 atoms): 68 to 184 s each on 8 vCPUs (AMD EPYC, Intel Xeon).", "PBEsol points of a first look at a cluster (first steps chosen on PET-MAD-S v1.6.0, corrected to them), in the DFT code, 4 runs (65 to 66 atoms): 80 to 99 s each on 8 vCPUs (AMD EPYC).", "PBEsol points of a first look at a cluster (first steps chosen on PET-OMat-S v1.0.0, corrected to them), in the DFT code, 6 runs (65 to 66 atoms): 93 to 155 s each on 8 vCPUs (AMD EPYC, Intel Xeon).", "PBEsol points that relax a cluster (first steps chosen on PET-OMat-S v1.0.0, corrected to them), in the DFT code, 2 runs (66 atoms): 303 to 308 s each on 8 vCPUs (AMD EPYC, Intel Xeon).", "PBEsol points that relax a cluster, with the search for lower states (first steps chosen on PET-MAD-S v1.6.0, corrected to them), in the DFT code, 2 runs (65 to 66 atoms): 189 to 303 s each on 16 vCPUs (AMD EPYC, Intel Xeon).", "PBEsol points that relax a cluster, with the search for lower states, in the DFT code, 3 runs (65 to 66 atoms): 149 to 331 s each on 16 vCPUs (AMD EPYC, Intel Xeon).", "r²SCAN+rVV10 points that relax a cluster, with the search for lower states (first steps chosen on PET-MAD-S v1.6.0, corrected to them), in the DFT code, 2 runs (65 to 66 atoms): 778 to 2,981 s each on 16 vCPUs (AMD EPYC, Intel Xeon).", "RPBE points that relax a cluster, with the search for lower states (first steps chosen on PET-MAD-S v1.6.0, corrected to them), in the DFT code, 2 runs (65 to 66 atoms): 231 to 866 s each on 16 vCPUs (Intel Xeon).", "PBEsol single points of a cluster lifted off its slab, with the search for lower states, in the DFT code, 2 runs (2 atoms): 26 to 31 s each on 8 vCPUs (AMD EPYC, Intel Xeon).", "r²SCAN+rVV10 points that relax a cluster, with the search for lower states, in the DFT code (66 atoms): 2,229 s on 16 vCPUs (AMD EPYC).", "RPBE points that relax a cluster, with the search for lower states, in the DFT code (66 atoms): 403 s on 16 vCPUs (Intel Xeon).", "r²SCAN+rVV10 relaxation of a clean slab (64 atoms): 774 s on 16 vCPUs (AMD EPYC).", "PBEsol relaxation of a clean slab, 2 runs (64 atoms): 38 to 125 s each on 16 vCPUs (AMD EPYC).", "test of whether clusters break a slab's bonds, on the learned potential PET-MAD-S v1.6.0 (68 atoms): 58 s on 4 vCPUs (Intel Xeon).", "test of whether clusters break a slab's bonds, on the learned potential PET-OMat-S v1.0.0 (68 atoms): 55 s on 4 vCPUs (Intel Xeon).", "drawing of a cluster's random starts, 14 runs (65 to 70 atoms): 1 to 2 s each on 4 vCPUs (Intel Xeon).", "PBEsol points that relax a cluster (first steps chosen on PET-MAD-S v1.6.0, corrected to them), in the DFT code (65 atoms): 114 s on 8 vCPUs (Intel Xeon).", "RPBE relaxation of a clean slab, 2 runs (64 atoms): 53 to 185 s each on 16 vCPUs (AMD EPYC, Intel Xeon).", "PBEsol single point of a clean slab, with the search for lower states, in the DFT code (64 atoms): 132 s on 16 vCPUs (AMD EPYC).", "PBEsol states of a free atom in the DFT code (1 atoms): 15 s on 8 vCPUs (AMD EPYC).", "PBEsol relaxation of a bulk metal in the DFT code (1 atoms): 8 s on 8 vCPUs (AMD EPYC).", "r²SCAN+rVV10 single point of a clean slab, with the search for lower states, in the DFT code (64 atoms): 672 s on 16 vCPUs (Intel Xeon).", "r²SCAN+rVV10 states of a free atom in the DFT code (1 atoms): 35 s on 8 vCPUs (AMD EPYC).", "r²SCAN+rVV10 relaxation of a bulk metal in the DFT code (1 atoms): 9 s on 8 vCPUs (AMD EPYC).", "RPBE single point of a clean slab, with the search for lower states, in the DFT code (64 atoms): 166 s on 16 vCPUs (Intel Xeon).", "RPBE states of a free atom in the DFT code (1 atoms): 13 s on 8 vCPUs (AMD EPYC).", "RPBE relaxation of a bulk metal in the DFT code (1 atoms): 8 s on 8 vCPUs (AMD EPYC)."]}